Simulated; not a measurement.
{"formula": "AlPSe4", "space_group": "P-42c", "property": "orbital make-up of the electronic states", "method": {"name": "r²SCAN+rVV10, with Löwdin's projections of the states", "program": "our DFT code", "known_error": "In our tests on 61 crystals, our DFT code and VASP agreed within 0.05 eV on a centre and 1 point on a share nine times in ten, but another choice of orbitals often changes a share by 10 to 60% of itself, and typically moves a centre by 0.1 eV, or by 0.3 for an early metal's d and 0.7 for a metal's p."}, "notes": ["Our DFT code projects the states on free atoms' orbitals, made orthogonal by Löwdin's method, and our own script averages over energy, so counts and shares are approximate.", "A shell's centre is the mean energy of the middle 80% of its filled states, over all its element's atoms, and its marks are the means around their 10% and 90% points. Its count includes its share of the bonds, so a formally empty shell has one too.", "Energies are from the valence-band top, and states are counted down to −17 eV. A shell may have gaps between its marks, so its centre is a mean and needn't be a level. Weight in a distant band can pull a mark far out, and the centre too.", "The shares of the highest filled and the lowest empty state are means over any states that are degenerate with them. Those within 0.3 eV can differ, since a flatter band nearby can outweigh that state.", "The rest of the states lies in shells that aren't named, such as most elements' outer s, or in no orbital, as between the atoms.", "These states are calculated without spin–orbit coupling, which would split Se 4p.", "The remaining notes are on the crystal's structure and ground state.", "The gap in r²SCAN+rVV10 is typically 20 to 30% too narrow, by our tests."], "structure": {"cell": {"a": 6.046, "c": 9.042}, "sites": [["Al", "2a", 0, 0, 0.25], ["P", "2b", 0.5, 0, 0.25], ["Se", "8n", 0.2048, 0.271, 0.6134]], "relaxed_in": "r²SCAN+rVV10", "starting_structure": "a guess, made by putting other elements into another crystal's structure, and relaxing or resizing it with learned potentials"}, "values": {"filled_shells": {"Al 3p": {"electrons_per_atom": 1.6, "centre_eV": null, "lower_mark_eV": null, "upper_mark_eV": -1.6}, "P 3p": {"electrons_per_atom": 2.9, "centre_eV": null, "lower_mark_eV": null, "upper_mark_eV": -3.4}, "Se 4p": {"electrons_per_atom": 4.4, "centre_eV": -2.42, "lower_mark_eV": -5.6, "upper_mark_eV": -0.6}}, "shares_within_0.3_eV_of_the_valence_band_top_percent": {"Se 4p": 96, "P 3p": 1, "the rest": 2}, "shares_within_0.3_eV_of_the_conduction_band_bottom_percent": {"Se 4p": 64, "Al 3p": 2, "P 3p": 2, "the rest": 32}, "shares_of_the_highest_filled_state_percent": {"Se 4p": 96, "P 3p": 1, "the rest": 2}, "shares_of_the_lowest_empty_state_percent": {"Se 4p": 67, "the rest": 33}}, "ground_state": {"method": "r²SCAN+rVV10", "program": "our DFT code", "energy_above_hull_meV_per_atom": 0, "magnetic_order": "none"}, "notes_on_the_results": {"notes": ["Part of Al 3p lies far down, among the s bands, which pull its lower mark down to −14.2 eV, and can pull its centre too, which comes out at −6.09 eV, so neither is given as a value.", "Part of P 3p lies far down, among the s bands, which pull its lower mark down to −13.1 eV, and can pull its centre too, which comes out at −6.39 eV, so neither is given as a value."]}, "run_times": {"this_property": ["Our DFT code, r²SCAN+rVV10 single point with density of states (12 atoms, 48 k-points, 486-point k-mesh for the density of states): 27 s on 16 vCPUs (AMD EPYC)."]}}